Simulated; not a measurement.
{"formula": "FrRbH2", "space_group": "P4/mmm", "property": "orbital make-up of the electronic states", "method": {"name": "r²SCAN+rVV10, with Löwdin's projections of the states", "program": "our DFT code", "known_error": "In our tests on 61 crystals, our DFT code and VASP agreed within 0.05 eV on a centre and 1 point on a share nine times in ten, but another choice of orbitals often changes a share by 10 to 60% of itself, and typically moves a centre by 0.1 eV, or by 0.3 for an early metal's d and 0.7 for a metal's p."}, "notes": ["Our DFT code projects the states on free atoms' orbitals, made orthogonal by Löwdin's method, and our own script averages over energy, so counts and shares are approximate.", "A shell's centre is the mean energy of the middle 80% of its filled states, over all its element's atoms, and its marks are the means around their 10% and 90% points. Its count includes its share of the bonds, so a formally empty shell has one too.", "Energies are from the valence-band top, and states are counted down to −12 eV, or −17 for Rb 4p. A shell may have gaps between its marks, so its centre is a mean and needn't be a level. Weight in a distant band can pull a mark far out, and the centre too.", "The shares of the highest filled and the lowest empty state are means over any states that are degenerate with them. Those within 0.3 eV can differ, since a flatter band nearby can outweigh that state.", "These states are calculated without spin–orbit coupling, which would split Rb 4p.", "The remaining notes are on the crystal's structure and ground state.", "Nearly all the compounds of Fr from which the hull is built are copies of like elements' compounds, so a missing competing phase is likelier than usual.", "The gap in r²SCAN+rVV10 is typically 20 to 30% too narrow, by our tests."], "caution": "Some of these results are doubtful; see the notes after them.", "structure": {"cell": {"a": 4.395, "c": 6.248}, "sites": [["Fr", "1a", 0, 0, 0], ["Rb", "1d", 0.5, 0.5, 0.5], ["H", "1b", 0, 0, 0.5], ["H", "1c", 0.5, 0.5, 0]], "relaxed_in": "r²SCAN+rVV10", "starting_structure": "a guess, made by putting other elements into another crystal's structure, with its cell estimated from like compounds, by learned potentials and a fit to DFT's volumes"}, "values": {"filled_shells": {"Rb 4p": {"electrons_per_atom": 6.0, "centre_eV": -11.39, "lower_mark_eV": -11.5, "upper_mark_eV": -11.3}, "H 1s": {"electrons_per_atom": 1.6, "centre_eV": -0.89, "lower_mark_eV": -1.8, "upper_mark_eV": -0.4}}, "shares_within_0.3_eV_of_the_valence_band_top_percent": {"H 1s": 85, "the rest": 15}, "shares_within_0.3_eV_of_the_conduction_band_bottom_percent": {"H 1s": 3, "the rest": 97}, "shares_of_the_highest_filled_state_percent": {"H 1s": 91, "the rest": 9}, "shares_of_the_lowest_empty_state_percent": {"the rest": 100}}, "ground_state": {"method": "r²SCAN+rVV10", "program": "our DFT code", "energy_above_hull_meV_per_atom": 25, "magnetic_order": "none"}, "notes_on_the_results": {"notes": ["The highest energy at which Rb 4p holds most of the states is −11.26 eV, and the next band begins 3.35 eV above that.", "The rest of the states lies in shells that aren't named, such as most elements' outer s, or in no orbital, as between the atoms. At the conduction-band bottom it is so large that the named shells are a poor description. Most metals' empty p shells aren't projected on, so their neighbours' counts and shares take in part of that weight."]}, "run_times": {"this_property": ["Our DFT code, r²SCAN+rVV10 single point with density of states (4 atoms, 144 k-points, 1,521-point k-mesh for the density of states): 28 s on 4 vCPUs (Intel Xeon)."]}}